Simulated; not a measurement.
{"formula": "MoPd6Cu", "space_group": "P4/mmm", "property": "orbital make-up of the electronic states", "method": {"name": "r²SCAN, with Löwdin's projections of the states", "program": "our DFT code", "known_error": "In our tests on 61 crystals, our DFT code and VASP agreed within 0.05 eV on a centre and 1 point on a share nine times in ten, but another choice of orbitals often changes a share by 10 to 60% of itself, and typically moves a centre by 0.1 eV, or by 0.3 for an early metal's d and 0.7 for a metal's p."}, "notes": ["Our DFT code projects the states on free atoms' orbitals, made orthogonal by Löwdin's method, and our own script averages over energy, so counts and shares are approximate.", "A shell's centre is the mean energy of the middle 80% of its filled states, over all its element's atoms, and its marks are the means around their 10% and 90% points. Its count includes its share of the bonds, so a formally empty shell has one too.", "Energies are from the Fermi level, and states are counted down to −12 eV, or −17 for Mo 4d. A shell may have gaps between its marks, so its centre is a mean and needn't be a level. Weight in a distant band can pull a mark far out, and the centre too.", "Densities of states are of both spins, and are converged to about 5%, except beside narrow peaks and in dips. Those at the Fermi level are averaged over about 0.1 eV, so beside a steep edge they take in its tail.", "The rest of the states lies in shells that aren't named, such as most elements' outer s, or in no orbital, as between the atoms. Most metals' empty p shells aren't projected on, so their neighbours' counts and shares take in part of that weight."], "values": {"filled_shells": {"Mo 4d": {"electrons_per_atom": 5.0, "centre_eV": -3.13, "lower_mark_eV": -5.4, "upper_mark_eV": -0.5}, "Pd 4d": {"electrons_per_atom": 9.3, "centre_eV": -3.04, "lower_mark_eV": -5.1, "upper_mark_eV": -0.9}, "Cu 3d": {"electrons_per_atom": 9.8, "centre_eV": -1.92, "lower_mark_eV": -3.5, "upper_mark_eV": -0.9}}, "states_at_the_fermi_level_per_eV_per_atom": 0.54, "mean_states_per_eV_per_atom_in_ranges_from_the_fermi_level": {"−1.5 to 0 eV": 1.38, "−0.3 to 0 eV": 0.85, "0 to 0.3 eV": 0.36, "0 to 1.5 eV": 0.69}, "shares_at_the_fermi_level_percent": {"Pd 4d": 60, "Mo 4d": 22, "Cu 3d": 6, "the rest": 12}, "states_at_the_fermi_level_per_eV_per_atom_of_its_element": {"Mo 4d": 0.94, "Pd 4d": 0.43, "Cu 3d": 0.25}}, "structure": {"cell": {"a": 5.504, "c": 3.83}, "sites": [["Mo", "1a", 0, 0, 0], ["Pd", "2f", 0, 0.5, 0], ["Pd", "4k", 0.2466, 0.2466, 0.5], ["Cu", "1c", 0.5, 0.5, 0]], "relaxed_in": "r²SCAN", "starting_structure": "a guess, made by putting other elements into another crystal's structure, and relaxing or resizing it with learned potentials"}, "ground_state": {"method": "r²SCAN", "program": "our DFT code", "energy_above_hull_meV_per_atom": 2, "magnetic_order": "none"}, "notes_on_the_results": {"notes": ["Within 1.5 eV of the Fermi level the density of states, per eV and atom and averaged over about 0.1 eV, is highest (2.05) at −1.35 eV. Within 1.5 eV of the Fermi level it is lowest (0.33) at +0.20 eV."]}, "run_times": {"this_property": ["Our DFT code, r²SCAN single point with density of states (8 atoms, 441 k-points, 2,448-point k-mesh for the density of states): 18 s on 16 vCPUs (AMD EPYC)."]}}